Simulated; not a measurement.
{"property": "ideal shear strength", "host": "RhAl", "host_structure": "B2", "load": "shear on (1 1 0) along [0 0 1]", "series": ["Ideal strengths of B2 RhAl", "The ideal strength of B2 crystals in shear on (1 1 0) along [0 0 1]"], "definition": "The crystal's (1 1 0) planes, whose normal is z, are sheared evenly towards [0 0 1], which is x, with its atoms and the other five stresses relaxed. The ideal strength is the first peak of the true stress against the engineering strain, along a path that keeps the cell's periodicity and the symmetry that the load leaves. It is an upper bound for a crystal with no defects, and real ones usually fail far below it.", "method": "r²SCAN, PBEsol and RPBE each relaxed the crystal and followed its own path, in VASP 6.6.1 (a patched build), in a cell of 2 atoms with 5,488 k-points and Methfessel–Paxton smearing of 0.2 eV. All values are from plane waves to 600 eV and the PAW datasets Rh_sv_GW and Al. Stresses were corrected for the basis's Pulay stress. An optimiser of ours relaxed whatever the load's symmetry leaves free, until what was left should change the stress by about 1% or 0.02 GPa, though a point, even the peak, can be some 6% high where the crystal is about to give way. The highest point was then nudged, within that symmetry, and relaxed again more tightly. A fall of under 2% or 0.12 GPa isn't counted as a peak. The peak is the highest calculated point, so its strain can be off by half a step, and its stress can be about 2% low. The runs had no spin, and at the highest stress a start from parallel moments found no lower state. r²SCAN's path was tested near its highest stress, and further back if it was unstable there. The test took the phonons by finite displacements (Phonopy), at the 16 wavevectors of a supercell of 32 atoms with 168 k-points, and long waves in every direction from the elastic constants under that stress. It misses instabilities at other wavevectors, and any that has healed by that strain. Wavevectors are in the conventional cell's reciprocal vectors. There is no spin–orbit coupling, zero-point motion or temperature.", "known_errors": "On the cases calculated so far, the main method missed its check against published measurements, most of them taken from abstracts or at second hand: a crystal's lowest limit in shear differed from the stress at an indenter's first pop-in by 38% (1.9 GPa) at the median of 22 crystals, and was the higher in 12, and the order was right in 83% of the pairs whose measurements differ by over 30%. In a sample of cases, a finer k-mesh with less smearing moved most peaks by under 1%, but several metals' by up to 7%. Where a curve pauses, the mesh can also decide whether that pause counts as the first peak, and so change the value severalfold. Single points in a second code, our DFT code, on the same structures gave most peak stresses within 2%, and all over 1 GPa within 6%. A metal's first slope is less certain than its peak. ", "peak_stress_GPa": {"r2SCAN": 17.9, "PBEsol": 17.1, "RPBE": 14.5}, "agreement": "The methods span 3.4 GPa, or 21% of their mean size.", "strain_at_the_peak_percent": {"r2SCAN": 28.0, "PBEsol": 28.0, "RPBE": 28.0}, "how_the_path_ends": {"r2SCAN, PBEsol and RPBE": "The stress passes through a smooth peak."}, "earlier_instability": "In r²SCAN the path becomes unstable at about 20.9% strain and 17.1 GPa, which is 95% of its highest stress, by a soft phonon at q = (0.5, 0.5, 0). Beyond that the crystal would leave this path. It may fail there, or turn into a less symmetric form that carries more, which wasn't followed.", "peak_stress_over_modulus_under_this_load_r2SCAN": 0.145, "unstrained_crystal": {"space_group": "Pm-3m (221)", "conventional_cell_to_which_the_indices_refer": {"r2SCAN": {"a_ang": 2.976}, "PBEsol": {"a_ang": 2.973}, "RPBE": {"a_ang": 3.019}}, "modulus_under_this_load_from_the_elastic_constants_r2SCAN_GPa": 123, "the_same_from_a_parabola_through_the_path's_first_three_points_r2SCAN_GPa": 124, "structure_r2SCAN": {"cell_ang": [[0.0, 2.105, 2.105], [0.0, -2.105, 2.105], [2.976, 0.0, 0.0]], "atoms_ang": ["Rh 0.000 0.000 0.000", "Al 1.488 0.000 2.105"]}}, "path_r2SCAN": {"columns": ["strain_percent", "stress_GPa", "energy_meV_per_atom", "volume_change_percent", "strain_along_z_percent", "the_Rh–Al_bond_that_stretches_most_ang"], "rows": ["0.0 | 0.0 | 0.0 | 0.0 | 0.0 | 2.578", "1.4 | 1.72 | 1.0 | 0.0 | 0.0 | 2.595", "3.5 | 4.25 | 6.1 | 0.1 | 0.2 | 2.624", "7.0 | 8.1 | 24.1 | 0.4 | 0.7 | 2.676", "10.5 | 11.4 | 52.2 | 0.8 | 1.4 | 2.734", "14.0 | 14.1 | 89.0 | 1.4 | 2.5 | 2.796", "17.5 | 16.0 | 132.1 | 2.1 | 3.6 | 2.861", "21.0 | 17.1 | 179.3 | 2.9 | 4.9 | 2.929", "24.5 | 17.7 | 228.6 | 3.8 | 6.1 | 2.998", "28.0 | 17.9 | 278.8 | 4.7 | 7.4 | 3.067", "31.5 | 17.5 | 328.5 | 5.6 | 8.7 | 3.137", "35.0 | 16.7 | 376.9 | 6.6 | 10.0 | 3.207"]}, "tests_of_stability_r2SCAN": {"columns": ["strain_percent", "lowest_phonon", "stiffness_of_the_softest_long_wave_GPa"], "rows": ["14.0 | 3.25 THz at q = (0.5, 0.5, 0) | 57.7", "21.0 | 0.45i THz at q = (0.5, 0.5, 0) | 21.4", "24.5 | 2.25i THz at q = (0.5, 0.5, 0) | 2.1"]}, "path_PBEsol_strain_percent_and_stress_GPa": "0.0 0.0; 1.4 1.69; 3.5 4.16; 7.0 7.91; 10.5 11.2; 14.0 13.7; 17.5 15.4; 21.0 16.4; 24.5 17.0; 28.0 17.1; 31.5 16.7", "path_RPBE_strain_percent_and_stress_GPa": "0.0 0.0; 1.4 1.46; 3.5 3.6; 7.0 6.86; 10.5 9.63; 14.0 11.8; 17.5 13.2; 21.0 14.0; 24.5 14.5; 28.0 14.5; 31.5 14.2", "at_the_highest_stress_r2SCAN": {"space_group": "C2/m (12)", "stresses_xx_yy_zz_yz_xz_xy_GPa_tension_positive": [-0.02, 0.0, 0.01, 0.0, 17.9, 0.0], "bonds_in_the_cell_with_their_lengths_unstrained_and_here_ang": ["2 Rh–Al: 2.58 to 3.07", "2 Rh–Rh: 2.98 to 3.11", "2 Al–Al: 2.98 to 3.11", "1 Rh–Rh: 2.98 to 2.97", "1 Al–Al: 2.98 to 2.97", "4 Rh–Al: 2.58 to 2.54", "2 Rh–Al: 2.58 to 2.43"], "structure": {"cell_ang": [[0.589, 2.058, 2.261], [0.589, -2.058, 2.261], [2.966, 0.0, 0.0]], "atoms_ang": ["Rh 0.000 0.000 0.000", "Al 2.072 0.000 2.261"]}}, "run_times": ["r²SCAN relaxation of the crystal, in VASP (2 atoms): 193 s on 16 vCPUs (AMD EPYC).", "r²SCAN relaxations along the path, in VASP, 2 runs (2 atoms): 590 to 1,359 s each on 16 vCPUs (AMD EPYC).", "r²SCAN single point at the peak, and a trial of moments, in VASP (2 atoms): 461 s on 16 vCPUs (AMD EPYC).", "r²SCAN phonons and stiffness of the unstrained crystal, in VASP (32 atoms): 1,922 s on 32 vCPUs (AMD EPYC).", "r²SCAN phonons and stiffness of the strained crystal, in VASP, 3 runs (32 atoms): 6,495 to 9,360 s each on 32 vCPUs (AMD EPYC).", "PBEsol relaxation of the crystal, in VASP (2 atoms): 26 s on 16 vCPUs (Intel Xeon).", "PBEsol relaxations along the path, in VASP (2 atoms): 546 s on 16 vCPUs (AMD EPYC).", "RPBE relaxation of the crystal, in VASP (2 atoms): 26 s on 16 vCPUs (AMD EPYC).", "RPBE relaxations along the path, in VASP (2 atoms): 716 s on 16 vCPUs (AMD EPYC)."]}